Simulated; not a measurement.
{"formula": "KMgAsSe3", "space_group": "P2_1/m", "property": "band gap", "method": {"name": "HSE06, without phonons or spin–orbit coupling, but for the values that name the coupling", "program": "dft", "known_error": "In our tests on 150 semiconductors to which it gave 1 to 4 eV, HSE06 missed the measured gap by 0.3 eV on average, and was up to about 1 eV too narrow in ionic ones."}, "notes": ["HSE06's band edges were sought on its k-mesh, at points where the ground state's bands lie at or near their edges, and where its own levels pointed to a narrower gap. So a place that symmetry doesn't fix is usually taken from those bands, and is only rough.", "Coordinates of k are in the reciprocal axes of the conventional cell."], "structure": {"cell": {"a": 8.772, "b": 4.058, "c": 9.771, "beta": 107.93}, "sites": [["K", "2e", 0.2172, 0.25, 0.249], ["As", "2e", 0.6691, 0.25, 0.109], ["Mg", "2e", 0.1005, 0.25, 0.6179], ["Se", "2e", 0.1261, 0.25, 0.8883], ["Se", "2e", 0.5401, 0.25, 0.8539], ["Se", "2e", 0.7917, 0.25, 0.4789]], "relaxed_in": "r²SCAN+rVV10", "starting_structure": "a guess, made by putting other elements into a known structure and scaling its cell"}, "values": {"band_gap_eV": 1.62, "gap_type": "indirect", "valence_top_at": "near k = (0.01, 0.21, 0.26)", "conduction_bottom_at": "zone-boundary point k = (0.5, 0, 0)", "least_direct_gap_eV": 1.99, "least_direct_gap_at": "zone-boundary point k = (0.5, 0, 0)", "band_gap_with_spin_orbit_eV": 1.59}, "ground_state": {"method": "r²SCAN+rVV10", "program": "dft", "energy_above_hull_meV_per_atom": 66, "band_gap_eV": 1.26, "magnetic_order": "none"}, "notes_on_the_results": {"notes": ["The gap with spin–orbit coupling is HSE06's, less the 0.03 eV that the coupling takes from the gap in r²SCAN on this structure."]}, "run_times": {"this_property": ["HSE06 single point with band energies (12 atoms, 48 k-points, bands at 6 k-points): 17 s on 16 vCPUs (AMD EPYC).", "r²SCAN single point, 2 runs (12 atoms): 18 s (32 k-points) and 21 s (120 k-points) on 4 vCPUs (Intel Xeon).", "r²SCAN single point with band energies (12 atoms, 32 k-points, bands at 87 k-points): 5 s on 16 vCPUs (AMD EPYC).", "r²SCAN single point with band energies (12 atoms, 32 k-points, bands at 36 k-points): 21 s on 4 vCPUs (Intel Xeon).", "r²SCAN+SOC single point with band energies (12 atoms, 32 k-points, with a search for the band edges over many further k-points): 18 s on 16 vCPUs (Intel Xeon).", "Together these used 15 vCPU-minutes.", "Of these, the runs added for a study of the band edges with spin–orbit coupling (methods run: r²SCAN, r²SCAN+SOC) used 10 vCPU-minutes.", "A calculation may also rest on runs that weren't added for it."]}}